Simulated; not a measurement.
{"property": "segregation of a dopant, solute or vacancy to a planar fault", "host": "SiC", "host_structure": "4H", "fault": "stacking fault (4,1) on (0 0 0 1)", "guest": "As on a site of C, at a charge of +1", "series": ["Guests on sites of C at the stacking fault (4,1) on (0 0 0 1) in 4H-SiC"], "definition": "A segregation energy is that of the cell with the guest at a site, less that with it at the reference, 10.4 Å from the fault's middle. A negative one means that the fault binds the guest. The fault's numbers are Zhdanov's, counted towards the Si face. The cell has a uniform background of opposite charge, and no free carriers. The record is for this charge alone, which needn't be the stable one. The fault is polar: in r²SCAN an electron's potential energy steps by −0.068 eV across it, as the height rises towards the cation face. So a positive guest lies 0.068 eV higher anywhere above the fault, until free carriers screen the step. Its energies are shifted to count from the crystal on the other side, with the repeated cell's own field taken out. Every method takes r²SCAN's step, so they agree more than they otherwise would. The perfect crystal has two unlike sites, and the reference is the lower, which is hexagonal. Far from the fault the cubic one lies 0.003 eV higher in r²SCAN, and that much of such a site's energy isn't the fault's doing.", "method": "r²SCAN in VASP 6.6.1, with plane waves and PAW, in a fixed periodic cell of 216 sites, in which the faults lie 23 Å apart and the guest 10.7 Å from its images. The learned potential PET-MAD, which knows no charge, relaxed 24 starts, with the guest or its neighbours pushed off each site. r²SCAN relaxed every atom, from each ideal site, shaken and without symmetry. It took the PAW files C, Si and As, and our own optimiser moved the atoms. Any Bader charges are critic2's, on VASP's grid, and any moments are within the PAW spheres. The plane waves had a cutoff of 500 eV, with Gaussian smearing of 0.01 eV, and energies are taken to zero width. The k-mesh was 2×2×1, shifted off Γ. Each final structure was run with and without spin, unless it had closed shells and a gap of over 0.4 eV, and the lower state kept. HSE06 and PBEsol repeated the main sites as single points on r²SCAN's structures, at 500 and 500 eV. The structures were scaled by 1.001 for PBEsol, which brings the pure host to that functional's own volume. HSE06 began from r²SCAN's spin, at the one k-point (¼, ¼, ¼) and with a coarser grid for the orbitals, and its energies add r²SCAN's change from those to its own mesh and grid. There is no spin–orbit coupling, and no vibration or temperature. Neighbours are listed out to 2.30 Å, or to 1.22 times the nearest one's distance if that is more. The clean fault's and the perfect crystal's values are from smaller cells, with their own meshes and cutoffs. VASP's warning BRMIX is harmless where it comes from starting a charged cell with neutral atoms' densities.", "known_errors": "No segregation energy has been checked against a measurement. Wider or longer cells moved ten guests' energies by 0.003 eV (3%) on average, and at most by 0.019. A search with about three times the starts, and harder shakes, changed one of 32 cases drawn at random by over 0.01 eV: an interstitial H, by 0.08. None of those guests had a lone pair. Any checks and tests that are quoted were made in another program, our DFT code, on like cells. On 33 cases in semiconductors, the two programs' segregation energies differed on average by 0.005 eV (2%) in r²SCAN and 0.004 (2%) in HSE06, and at most by 0.04 of 1.5 eV.", "segregation_energy_on_the_site_nearest_the_fault's_middle_eV": {"r2SCAN": 0.109, "HSE06": 0.103, "PBEsol": 0.108}, "agreement": "The methods agree on the sign. They span 0.006, or 6% of their mean size.", "lowest_site_near_the_fault": {"height_ang": -2.83, "segregation_energy_eV": {"r2SCAN": 0.005, "HSE06": -0.006, "PBEsol": 0.003}}, "sites": [{"height_ang": -0.32, "segregation_energy_eV": {"r2SCAN": 0.109, "HSE06": 0.103, "PBEsol": 0.108}, "r2SCAN": {"without_the_guest": {"stacking": "cubic", "neighbours_ang": "3 Si at 1.883, 1 Si at 1.888"}, "neighbours_ang": "3 Si at 2.189, 1 Si at 2.197", "move_off_the_site_ang": 0.01, "bader_charge_e": -1.9, "gap_on_a_mesh_that_misses_the_band_edges_eV": 2.1}}, {"height_ang": 2.19, "segregation_energy_eV": {"r2SCAN": 0.17, "HSE06": 0.168, "PBEsol": 0.163}, "r2SCAN": {"without_the_guest": {"stacking": "cubic", "neighbours_ang": "4 Si at 1.886"}, "neighbours_ang": "4 Si at 2.193", "move_off_the_site_ang": 0.02, "bader_charge_e": -1.9, "gap_on_a_mesh_that_misses_the_band_edges_eV": 2.18}}, {"height_ang": -2.83, "segregation_energy_eV": {"r2SCAN": 0.005, "HSE06": -0.006, "PBEsol": 0.003}, "r2SCAN": {"without_the_guest": {"stacking": "cubic", "neighbours_ang": "3 Si at 1.883, 1 Si at 1.888"}, "neighbours_ang": "3 Si at 2.190, 1 Si at 2.204", "move_off_the_site_ang": 0.03, "bader_charge_e": -1.9, "gap_on_a_mesh_that_misses_the_band_edges_eV": 2.18}}, {"height_ang": 4.72, "segregation_energy_eV": {"r2SCAN": 0.132}, "r2SCAN": {"without_the_guest": {"stacking": "hexagonal", "neighbours_ang": "3 Si at 1.884, 1 Si at 1.893"}, "neighbours_ang": "3 Si at 2.194, 1 Si at 2.202", "move_off_the_site_ang": 0.02, "bader_charge_e": -1.9, "gap_on_a_mesh_that_misses_the_band_edges_eV": 2.37}}, {"height_ang": 9.75, "segregation_energy_eV": {"r2SCAN": 0.071}, "r2SCAN": {"without_the_guest": {"stacking": "cubic", "neighbours_ang": "4 Si at 1.885"}, "neighbours_ang": "3 Si at 2.194, 1 Si at 2.201", "move_off_the_site_ang": 0.04, "bader_charge_e": -1.9, "gap_on_a_mesh_that_misses_the_band_edges_eV": 2.57}}, {"height_ang": -10.38, "role": "the reference", "stands_at_eV": 0.0, "r2SCAN": {"without_the_guest": {"stacking": "hexagonal", "neighbours_ang": "3 Si at 1.882, 1 Si at 1.893"}, "neighbours_ang": "3 Si at 2.190, 1 Si at 2.206", "move_off_the_site_ang": 0.01, "bader_charge_e": -1.9, "gap_on_a_mesh_that_misses_the_band_edges_eV": 2.62}}], "clean_fault_r2SCAN": {"energy_mJ_per_m2": 15.2, "expansion_along_the_normal_ang": -0.001, "volume_for_each_site_ang3": 10.31}, "perfect_crystal_r2SCAN": {"space_group": "P6_3mc (186)", "unstrained_cell_to_which_the_indices_refer": {"a_ang": 3.076, "b_ang": 3.076, "c_ang": 10.071, "alpha": 90.0, "beta": 90.0, "gamma": 120.0}, "bulk_modulus_at_fixed_shape_and_sites_GPa": 228, "unstrained_gap_on_its_own_denser_mesh_eV": 2.61}, "structures_r2SCAN": {"about": "The atoms are those nearest the guest, in Å from it, with z along the fault's normal.", "cell_ang": [[9.228, -5.328, 0.0], [0.0, 10.655, 0.0], [0.0, 0.0, 22.658]], "at_a_height_of_-0.32_ang": ["As 0.000 0.000 0.000", "Si 0.000 -2.060 0.742", "Si -1.784 1.030 0.742", "Si 1.784 1.030 0.742", "Si 0.000 0.000 -2.197", "C -1.570 2.716 0.008", "C 1.571 2.716 0.009", "C 3.138 0.002 0.009", "C -1.567 -2.718 0.009", "C 1.568 -2.718 0.009", "C -3.138 0.002 0.009", "C 1.571 -0.907 -2.568", "C 0.000 1.814 -2.568", "C -1.571 -0.907 -2.569", "C 1.571 0.907 2.582", "C 0.000 -1.814 2.581", "C -1.571 0.907 2.581"], "at_the_reference": ["As 0.000 0.000 0.000", "Si -1.784 -1.031 0.741", "Si 1.785 -1.031 0.741", "Si 0.000 2.061 0.742", "Si 0.000 0.000 -2.206", "C 1.563 2.720 0.005", "C 3.137 -0.007 0.005", "C -1.574 -2.714 0.005", "C 1.575 -2.714 0.005", "C -3.137 -0.007 0.005", "C -1.562 2.720 0.005", "C -1.571 -0.908 2.578", "C 1.572 -0.908 2.578", "C 0.000 1.814 2.579", "C -1.570 -0.906 -2.587", "C 1.570 -0.906 -2.587", "C 0.000 1.812 -2.587"]}, "run_times": ["r²SCAN relaxation of the perfect crystal, in VASP (8 atoms): 614 s on 16 vCPUs (AMD EPYC).", "r²SCAN relaxation of a fault, with single points of it and of the perfect crystal, in VASP, 2 runs (18 to 42 atoms): 239 to 619 s each on 32 vCPUs (AMD EPYC, Intel Xeon).", "a search of a guest's sites and forms on the learned potential PET-MAD (216 atoms): 204 s on 16 vCPUs (AMD EPYC).", "r²SCAN runs of the wide cell without a guest, in VASP, 2 runs (216 atoms): 438 to 3,154 s each on 32 vCPUs (AMD EPYC).", "r²SCAN relaxation and single point of a guest at one site, in VASP, 6 runs (216 atoms): 2,012 to 4,422 s each on 32 vCPUs (AMD EPYC).", "HSE06 single points on r²SCAN's structures, in VASP, 4 runs (216 atoms): 1,119 to 1,500 s each on 32 vCPUs (AMD EPYC).", "PBEsol search for the perfect crystal's volume, in VASP (8 atoms): 41 s on 16 vCPUs (AMD EPYC).", "PBEsol single points on r²SCAN's structures, in VASP, 4 runs (216 atoms): 172 to 256 s each on 32 vCPUs (AMD EPYC, Intel Xeon)."]}